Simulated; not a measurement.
{"material": "I4/mmm La₂BiO₂(101) on Pnma La₂TiO₅(100)", "family": "metals on semiconductors and insulators", "design": {"substrate": "La2TiO5", "film": "La2BiO2", "fit": 1}, "method": "One abrupt interface between two stoichiometric slabs in vacuum, at 0 K, with the film strained to the substrate. Indices are on the axes of each space group's standard setting. Each crystal was relaxed beforehand in r²SCAN+rVV10 in VASP. The learned potential PET-MAD ranked its faces and endings, and with D3 chose the arrangement, and but for magnetic metals and some other magnets set the film's thinning and inner displacements and each slab's far face, which DFT holds as they are. r²SCAN+rVV10 in our DFT code (PAW, 480 eV, dipole correction) relaxed up to 6 Å on each side of the interface, and the same atoms of each slab alone, for up to three pairs of endings. The values are those of the pair with the highest work of separation less the cost of its two cuts, which is the potential's less what the bare slabs gain in DFT. Band edges are those of the unstrained bulk crystals in HSE06, plus any spin–orbit shift from r²SCAN in VASP, lined up by the atoms' potentials in each slab's middle, and followed to the interface along any field there.", "check_against_measurements": {"summary": "The barriers were compared with published measurements on 249 pairs, whatever face was measured and with a pair's two barriers related by its measured gap, and were 0.45 eV off for electrons and 0.53 for holes (root mean square), with the largest misses on wide gaps. Their differences between two substrates under one metal beat predicting none, though for electrons only narrowly without the gaps of over 5 eV, but those between two metals on one substrate didn't: they were 0.44 eV off against 0.38, though 70% of those measured at 0.2 eV or more had the right sign. The works were compared with those of 62 pairs, mostly from liquid drops on ceramics or glass and then raised by 28% (the median by which the solid metals' calculated surface energies exceed their liquids' measured surface tensions), and were 0.76 J/m² too high on average, most of all on nitrides, SiC and diamond, and their differences were worse than predicting none (1.04 against 0.54 J/m²). The dipole is unchecked. Where two metals' barriers were calculated to differ by 0.65 eV or more, the measured difference was typically a third of that, so a ranking of metals is the calculation's, and may not hold in real contacts. The 25 electron barriers that were calculated at 0.6 eV or less, with 1.5 eV or more for holes, were 0.5 eV too low on average. About a fifth of the library was added after this comparison: most of its magnets, ordered alloys and semimetals, every crystal of over 24 atoms, and those with Pr, Nd or a noble gas. Eleven electron barriers with those metals, seven of them Cr's, were then 0.77 eV off, or 0.43 without Cr on BN, which was 2.2 eV too low. Three more were stopped unfinished.", "properties": {"electron barrier": {"bar": "missed, with an error in a change of substrate of 0.63 eV, against a bar of 0.40 and 1.31 for predicting no change", "least_change_taken_as_resolved": "0.65 eV"}, "hole barrier": {"bar": "missed, with an error in a change of substrate of 0.80 eV, against a bar of 0.40 and 1.71 for predicting no change", "least_change_taken_as_resolved": "0.8 eV"}}, "failed": {"a barrier's change between two metals on one substrate": "an error of 0.44 eV, against a bar of 0.40 and 0.38 for predicting no change", "work of separation": "an error in a change of 1.04 J/m², against a bar of 0.45 and 0.54 for predicting no change"}}, "known_limit": "Against measurements of liquid metals on crystals with a gap, this method's works of separation did worse than predicting no change. They are those of ideal, clean faces, and can be many times the measured ones, above all on diamond, SiC and nitrides.", "warnings": ["Only those faces of La₂TiO₅ that have small cells were tried, so it may have one of lower energy.", "Nothing tests how far the two crystals would react in time, or whether this interface could be grown. Other faces, endings or oxygen contents can give very different values."], "caution": "Some of these results are doubtful; see the notes after them.", "substrate": {"formula": "La2TiO5", "space_group": "Pnma", "lattice_lengths_A": [10.996, 3.919, 11.378], "face": "(100)", "cells_in_the_ending": 1, "outer_planes_before_relaxing": "O, O at 0.5 Å, La at 1.1 Å, La at 1.6 Å (the cut goes through a plane of O₂, and leaves it partly filled, with O)", "on_the_relaxed_bare_face": "each element's outermost atom lies at a depth of 0.0 Å for O, 0.7 Å for La and 1.4 Å for Ti", "hse06_gap_eV": 5.09, "r2scan_rvv10_gap_without_spin_orbit_coupling_eV": 3.82, "spin_orbit_coupling_included": true, "bare_ionisation_energy_eV": 6.49, "bare_electron_affinity_eV": 1.39}, "film": {"formula": "La2BiO2", "space_group": "I4/mmm", "lattice_lengths_A": [4.058, 4.058, 14.129], "face": "(101)", "cells_in_the_ending": 1, "outer_planes_before_relaxing": "O, La at 0.3 Å, La at 1.6 Å, O at 2.0 Å", "on_the_relaxed_bare_face": "each element's outermost atom lies at a depth of 0.0 Å for O, 0.4 Å for La and 2.6 Å for Bi", "note": "The lattice lengths are the unstrained crystal's, and the bare levels the strained film's.", "bare_work_function_eV": 2.1}, "fit": "3 cells of La₂BiO₂(101) on 2 of La₂TiO₅(100), with [1-1-1] along [010], in 89.2 Å² and 173 atoms; the film is strained by +3.8% and −3.9% in the plane and +0.7% along its normal", "values": {"electron_barrier_eV": 0.65, "hole_barrier_eV": 4.45, "work_of_separation_J_per_m2": 1.24, "shortest_distance_across_A": 2.37, "interface_dipole_eV": 0.06}, "standard_errors": {"electron_barrier_eV": 0.2, "hole_barrier_eV": 0.2, "interface_dipole_eV": 0.2}, "definitions": {"electron_barrier_eV": "The substrate's conduction edge less the Fermi level.", "hole_barrier_eV": "The Fermi level less the substrate's valence edge.", "work_of_separation_J_per_m2": "The energy to part the interface into two relaxed slabs, with the film still strained.", "shortest_distance_across_A": "The shortest distance between an atom of the substrate and one of the film.", "interface_dipole_eV": "How far joining raises the film's levels against the substrate's, from where a common vacuum level puts them.", "standard_errors": "Rough allowances for tied endings, a field in a slab, charge in r²SCAN's bands or a semimetal's gap on the k-mesh. They aren't statistical, and leave out the method's own error."}, "search": ["the learned potential PET-MAD, with D3's dispersion, relaxed 32 placings of 2 pairs of endings, and has a work of separation of 1.39 J/m² for this one", "La₂TiO₅ ends, before relaxing and in one cell of its face, in O, O at 0.5 Å, La at 1.1 Å, La at 1.6 Å (the cut goes through a plane of O₂, and leaves it partly filled, with O)", "La₂BiO₂ ends, before relaxing and in one cell of its face, in O, La at 0.3 Å, La at 1.6 Å, O at 2.0 Å"], "other_endings": ["in the same DFT with La₂BiO₂ ending in Bi, O at 1.0 Å, La at 1.3 Å, La at 2.6 Å, which ranks 0.08 J/m² behind: electron barrier 1.74 eV, hole barrier 3.35 eV, dipole +0.23 eV and work of separation 1.14 J/m², with a bare work function of 3.36 eV for La₂BiO₂ and La–O nearest across (its joined cell's furthest atom, of O, moved 2.23 Å; less sure, for a rearranged joined cell and a rearranged bare slab)"], "bonding": "shortest distance across 2.37 Å (O–La, the film's atom first); contacts within 1.17 times their covalent radii and 0.7 Å of both atoms' shortest: O–La 4.5 per nm² at 2.37–2.40 Å, La–O 7.8 per nm² at 2.37–3.06 Å", "structure": {"cell_A": [[-7.839, 0.0, 0.0], [-3.919, -11.378, 0.0], [0.0, 0.0, 46.08]], "symbols": "O O La La Ti O O O O O O Ti La La O O O O La La Ti O O O O O O Ti La La O O O O La La Ti O O O O O O Ti La La O O O O La La Ti O O O O O O Ti La La O O O O La La Ti O O O O O O Ti La La O O O O La La Ti O O O O O O Ti La La O O O O La La Ti O O O O O O Ti La La O O O O La La Ti O O O O O O Ti La La O O Bi O La La O Bi O La La O Bi O La La O Bi O La La O Bi O La La O Bi O La La O Bi O La La O Bi O La La O Bi O La La O", "substrate_atoms": 128, "positions_from_the_learned_potential_A": [[-5.69, -4.52, 7.0], [-6.81, -8.72, 7.0], [-6.83, -2.75, 7.71], [-6.82, -6.43, 7.86], [-6.83, -9.72, 8.42], [-4.92, -2.64, 9.01], [-6.84, -0.35, 8.62], [-4.88, -9.86, 9.0], [-6.92, -4.36, 9.47], [-4.91, -6.18, 9.25], [-6.84, -8.21, 9.57], [-4.95, -4.39, 9.84], [-4.89, -0.54, 10.25], [-4.89, -8.11, 10.86], [-4.93, -4.17, 11.59], [-6.85, -1.18, 11.72], [-4.9, -10.21, 11.97], [-6.86, -7.62, 12.29], [-6.86, -3.25, 12.93], [-6.86, -10.68, 13.37], [-6.86, -7.14, 14.01], [-4.9, -3.09, 14.29], [-6.86, -5.3, 14.37], [-4.9, -7.11, 14.49], [-6.86, -1.42, 14.76], [-4.9, -10.99, 14.88], [-6.86, -8.77, 14.97], [-4.9, -1.46, 15.25], [-4.9, -4.99, 15.88], [-4.9, -8.94, 16.32], [-4.9, -1.93, 16.97], [-6.86, -4.53, 17.28], [-4.9, -6.85, 17.47], [-6.86, -9.44, 17.78], [-6.86, -2.44, 18.43], [-6.86, -6.38, 18.87], [-6.86, -9.92, 19.5], [-4.9, -2.6, 19.78], [-6.86, -0.39, 19.87], [-4.9, -9.96, 19.99], [-6.86, -4.27, 20.26], [-4.9, -6.08, 20.38], [-6.86, -8.29, 20.47], [-4.9, -4.23, 20.75], [-4.9, -0.7, 21.38], [-4.9, -8.13, 21.82], [-4.9, -3.76, 22.47], [-6.86, -1.2, 22.85], [-4.87, -10.22, 23.07], [-6.85, -7.18, 23.16], [-6.86, -3.3, 23.87], [-6.83, -10.84, 24.38], [-6.86, -7.0, 24.89], [-4.91, -3.12, 25.21], [-6.88, -5.21, 25.51], [-4.95, -6.99, 25.5], [-6.85, -1.51, 26.04], [-4.93, -11.08, 26.09], [-6.85, -8.74, 25.67], [-4.73, -1.6, 26.27], [-4.98, -4.94, 26.94], [-5.05, -8.83, 27.17], [-4.6, -2.47, 27.83], [-4.79, -6.86, 28.56], [-1.77, -4.52, 7.0], [-10.73, -8.72, 7.0], [-2.91, -2.75, 7.71], [-2.9, -6.43, 7.86], [-10.74, -9.72, 8.42], [-1.0, -2.64, 9.01], [-2.92, -0.35, 8.62], [-8.8, -9.86, 9.0], [-3.0, -4.36, 9.47], [-8.83, -6.18, 9.25], [-2.92, -8.21, 9.57], [-8.87, -4.39, 9.84], [-0.97, -0.54, 10.25], [-8.81, -8.11, 10.86], [-8.85, -4.17, 11.59], [-2.93, -1.18, 11.72], [-8.82, -10.21, 11.97], [-2.94, -7.62, 12.29], [-2.94, -3.25, 12.93], [-10.78, -10.68, 13.37], [-2.94, -7.14, 14.01], [-8.82, -3.09, 14.29], [-2.94, -5.3, 14.37], [-8.82, -7.11, 14.49], [-2.94, -1.42, 14.76], [-8.82, -10.99, 14.88], [-10.78, -8.77, 14.97], [-0.98, -1.46, 15.25], [-8.82, -4.99, 15.88], [-8.82, -8.94, 16.32], [-0.98, -1.93, 16.97], [-2.94, -4.53, 17.28], [-8.82, -6.85, 17.47], [-10.78, -9.44, 17.78], [-2.94, -2.44, 18.43], [-2.94, -6.38, 18.87], [-10.78, -9.92, 19.5], [-0.98, -2.6, 19.78], [-2.94, -0.39, 19.87], [-8.82, -9.96, 19.99], [-2.94, -4.27, 20.26], [-8.82, -6.08, 20.38], [-2.94, -8.29, 20.47], [-8.82, -4.23, 20.75], [-0.98, -0.7, 21.38], [-8.82, -8.13, 21.82], [-8.82, -3.76, 22.47], [-2.94, -1.22, 22.76], [-8.83, -10.21, 23.06], [-2.99, -7.26, 23.25], [-2.92, -3.3, 23.88], [-10.79, -10.83, 24.47], [-3.02, -7.02, 24.99], [-8.8, -3.13, 25.31], [-2.97, -5.24, 25.61], [-8.82, -7.0, 25.41], [-2.91, -1.51, 25.71], [-8.78, -11.08, 25.96], [-3.03, -8.73, 25.84], [-0.91, -1.58, 26.41], [-8.79, -4.94, 26.9], [-8.81, -8.82, 26.94], [-0.99, -2.37, 28.05], [-9.18, -6.97, 28.46], [-5.73, -0.1, 39.08], [-2.01, -1.08, 38.91], [-3.65, -2.64, 38.72], [-8.33, -1.52, 37.22], [-4.9, -10.63, 36.86], [-4.97, -0.37, 36.15], [-1.08, -1.33, 34.87], [-5.46, -10.44, 34.6], [-7.26, -1.91, 33.3], [-11.56, -10.98, 32.92], [-4.0, -1.11, 32.01], [-7.97, -1.66, 30.95], [-4.26, -10.74, 30.74], [-6.53, -2.23, 29.14], [-10.39, -11.24, 29.1], [-7.03, -3.89, 39.08], [-3.32, -4.87, 38.91], [-4.96, -6.43, 38.72], [-9.64, -5.31, 37.22], [-2.29, -3.05, 36.86], [-6.27, -4.16, 36.15], [-2.39, -5.13, 34.87], [-2.84, -2.86, 34.6], [-8.57, -5.69, 33.28], [-9.02, -3.42, 32.89], [-5.02, -4.24, 31.75], [-9.0, -5.45, 30.86], [-1.82, -3.22, 30.7], [-7.03, -6.58, 29.61], [-6.91, -4.59, 28.32], [-8.34, -7.68, 39.08], [-4.62, -8.67, 38.91], [-6.26, -10.23, 38.72], [-10.95, -9.11, 37.22], [-3.59, -6.84, 36.86], [-7.58, -7.96, 36.15], [-3.69, -8.92, 34.87], [-4.15, -6.65, 34.6], [-9.84, -9.39, 33.38], [-2.49, -7.15, 32.89], [-6.45, -8.37, 32.19], [-10.31, -9.18, 30.97], [-2.97, -6.91, 30.46], [-8.5, -10.19, 29.96], [-7.01, -9.03, 28.55]], "relaxed_positions_A": [[-5.69, -4.52, 7.0], [-6.81, -8.72, 7.0], [-6.83, -2.75, 7.71], [-6.82, -6.43, 7.86], [-6.83, -9.72, 8.42], [-4.92, -2.64, 9.01], [-6.84, -0.35, 8.62], [-4.88, -9.86, 9.0], [-6.92, -4.36, 9.47], [-4.91, -6.18, 9.25], [-6.84, -8.21, 9.57], [-4.95, -4.39, 9.84], [-4.89, -0.54, 10.25], [-4.89, -8.11, 10.86], [-4.93, -4.17, 11.59], [-6.85, -1.18, 11.72], [-4.9, -10.21, 11.97], [-6.86, -7.62, 12.29], [-6.86, -3.25, 12.93], [-6.86, -10.68, 13.37], [-6.86, -7.14, 14.01], [-4.9, -3.09, 14.29], [-6.86, -5.3, 14.37], [-4.9, -7.11, 14.49], [-6.86, -1.42, 14.76], [-4.9, -10.99, 14.88], [-6.86, -8.77, 14.97], [-4.9, -1.46, 15.25], [-4.9, -4.99, 15.88], [-4.9, -8.94, 16.32], [-4.9, -1.93, 16.97], [-6.86, -4.53, 17.28], [-4.9, -6.85, 17.47], [-6.86, -9.44, 17.78], [-6.86, -2.44, 18.43], [-6.86, -6.38, 18.87], [-6.86, -9.92, 19.5], [-4.9, -2.6, 19.78], [-6.86, -0.39, 19.87], [-4.9, -9.96, 19.99], [-6.86, -4.27, 20.26], [-4.9, -6.08, 20.38], [-6.86, -8.29, 20.47], [-4.9, -4.23, 20.75], [-4.9, -0.7, 21.38], [-4.9, -8.13, 21.82], [-4.9, -3.76, 22.47], [-6.86, -1.18, 22.81], [-4.89, -10.22, 23.02], [-6.84, -7.22, 23.11], [-6.86, -3.27, 23.91], [-6.83, -10.83, 24.39], [-6.85, -7.0, 24.86], [-4.89, -3.11, 25.19], [-6.87, -5.21, 25.5], [-4.93, -6.98, 25.43], [-6.84, -1.51, 25.9], [-4.91, -11.07, 26.03], [-6.83, -8.73, 25.66], [-4.76, -1.59, 26.26], [-4.96, -4.95, 26.96], [-5.04, -8.84, 27.18], [-4.64, -2.44, 27.81], [-4.82, -6.87, 28.5], [-1.77, -4.52, 7.0], [-10.73, -8.72, 7.0], [-2.91, -2.75, 7.71], [-2.9, -6.43, 7.86], [-10.74, -9.72, 8.42], [-1.0, -2.64, 9.01], [-2.92, -0.35, 8.62], [-8.8, -9.86, 9.0], [-3.0, -4.36, 9.47], [-8.83, -6.18, 9.25], [-2.92, -8.21, 9.57], [-8.87, -4.39, 9.84], [-0.97, -0.54, 10.25], [-8.81, -8.11, 10.86], [-8.85, -4.17, 11.59], [-2.93, -1.18, 11.72], [-8.82, -10.21, 11.97], [-2.94, -7.62, 12.29], [-2.94, -3.25, 12.93], [-10.78, -10.68, 13.37], [-2.94, -7.14, 14.01], [-8.82, -3.09, 14.29], [-2.94, -5.3, 14.37], [-8.82, -7.11, 14.49], [-2.94, -1.42, 14.76], [-8.82, -10.99, 14.88], [-10.78, -8.77, 14.97], [-0.98, -1.46, 15.25], [-8.82, -4.99, 15.88], [-8.82, -8.94, 16.32], [-0.98, -1.93, 16.97], [-2.94, -4.53, 17.28], [-8.82, -6.85, 17.47], [-10.78, -9.44, 17.78], [-2.94, -2.44, 18.43], [-2.94, -6.38, 18.87], [-10.78, -9.92, 19.5], [-0.98, -2.6, 19.78], [-2.94, -0.39, 19.87], [-8.82, -9.96, 19.99], [-2.94, -4.27, 20.26], [-8.82, -6.08, 20.38], [-2.94, -8.29, 20.47], [-8.82, -4.23, 20.75], [-0.98, -0.7, 21.38], [-8.82, -8.13, 21.82], [-8.82, -3.76, 22.47], [-2.94, -1.21, 22.75], [-8.82, -10.21, 23.02], [-2.97, -7.3, 23.21], [-2.92, -3.3, 23.91], [-10.78, -10.81, 24.47], [-2.99, -7.03, 24.96], [-8.8, -3.11, 25.27], [-2.95, -5.23, 25.59], [-8.81, -7.0, 25.33], [-2.91, -1.51, 25.71], [-8.78, -11.07, 25.93], [-3.01, -8.72, 25.83], [-0.92, -1.58, 26.37], [-8.76, -4.93, 26.91], [-8.77, -8.78, 26.96], [-0.96, -2.36, 27.98], [-9.1, -6.91, 28.37], [-5.8, -0.12, 39.04], [-2.08, -1.1, 38.88], [-3.72, -2.66, 38.69], [-8.4, -1.54, 37.19], [-4.97, -10.65, 36.82], [-5.04, -0.39, 36.12], [-1.15, -1.35, 34.84], [-5.53, -10.46, 34.56], [-7.29, -1.92, 33.33], [-11.61, -11.01, 32.88], [-3.96, -0.84, 32.1], [-8.02, -1.7, 30.95], [-4.34, -10.77, 30.73], [-6.51, -2.31, 29.26], [-10.48, -11.31, 29.09], [-7.11, -3.91, 39.04], [-3.39, -4.89, 38.88], [-5.03, -6.45, 38.69], [-9.71, -5.33, 37.19], [-2.36, -3.06, 36.82], [-6.35, -4.18, 36.12], [-2.46, -5.15, 34.84], [-2.92, -2.88, 34.56], [-8.61, -5.7, 33.3], [-9.08, -3.42, 32.89], [-5.14, -4.45, 31.75], [-9.08, -5.4, 30.83], [-1.95, -3.19, 30.76], [-7.01, -6.54, 29.66], [-6.88, -4.58, 28.3], [-8.41, -7.7, 39.04], [-4.69, -8.68, 38.88], [-6.34, -10.24, 38.69], [-11.02, -9.13, 37.19], [-3.66, -6.86, 36.82], [-7.65, -7.98, 36.12], [-3.77, -8.94, 34.84], [-4.22, -6.67, 34.56], [-9.88, -9.41, 33.38], [-2.53, -7.18, 32.85], [-6.57, -8.34, 32.25], [-10.4, -9.19, 30.88], [-3.0, -6.9, 30.5], [-8.59, -10.22, 29.91], [-6.98, -9.1, 28.52]], "largest_force_eV_per_A": 0.078}, "notes_on_the_results": {"warnings": ["La₂TiO₅'s bare levels, and so the dipole, are those of its partly filled plane, and may be far from a real surface's. So may the line-up, where the crystals hardly bond.", "The Fermi level has reached r²SCAN's own conduction band, whose carriers hold it back, so the barriers are less sure. The edges are read just behind the relaxed atoms.", "The joined cell has rearranged, moving an atom of O in La₂BiO₂ by 2.9 Å, and another search could end elsewhere.", "Alone, the slab of La₂TiO₅ has rearranged, moving an atom of O by 1.7 Å. Its bare levels are that slab's, and the work is measured against it."]}, "run_times": ["structure search with the learned potential PET-MAD and D3 (173 atoms): 337 s on 16 vCPUs (Intel Xeon).", "r²SCAN+rVV10 potentials and edges of a bulk crystal in our DFT code (32 atoms): 9 s on 16 vCPUs (AMD EPYC).", "HSE06 band edges of a bulk crystal in our DFT code (32 atoms): 17 s on 60 vCPUs (AMD EPYC).", "r²SCAN+rVV10 relaxation of a slab in our DFT code, 5 runs (45 to 173 atoms): 70 to 996 s each on 16 vCPUs (AMD EPYC).", "r²SCAN+rVV10 single point of a slab in our DFT code, 2 runs (173 atoms): 200 to 294 s each on 60 vCPUs (AMD EPYC, Intel Xeon).", "r²SCAN+rVV10 single point of a slab in our DFT code, 3 runs (45 to 128 atoms): 43 to 279 s each on 16 vCPUs (AMD EPYC, Intel Xeon)."]}